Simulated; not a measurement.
{"formula": "La5Mg8Si8", "space_group": "C2/m", "property": "Bader charges", "method": {"name": "r²SCAN, with Bader's analysis of the density", "program": "our DFT code", "known_error": "In our tests on over 100 crystals, our DFT code's and VASP's mean charges of an element differed by 0.01 e in the median, and by about 0.3 e at most, in perchlorates, where our DFT code's match a calculation with all the electrons."}, "notes": ["Sites are numbered by element in the order of the structure's list, and are given only where an element's atoms differ by 0.05 e or more.", "A Bader charge is not an oxidation state: in a salt it's usually smaller, and in an alloy it also counts how the atoms share the space.", "Our own script averages the atoms' charges, and gives any maximum of the density on a bond between two like atoms of a non-metal or metalloid to those atoms.", "Electrons between the atoms, as in an electride, count as an atom's unless the density has a maximum there."], "values": {"mean_charges_e": {"La": 1.43, "Mg": 1.51, "Si": -2.4}, "charges_of_unlike_sites_e": {"La1": 1.54, "La2": 1.5, "La3": 1.29, "Si1": -1.76, "Si2": -2.5, "Si3": -2.76, "Si4": -2.56}, "mean_basin_volumes_Å3": {"La": 24.1, "Mg": 7.3, "Si": 40.1}}, "structure": {"cell": {"a": 16.628, "b": 4.531, "c": 13.281, "beta": 92.49}, "sites": [["La", "2a", 0, 0, 0], ["La", "4i", 0.3963, 0, 0.2484], ["La", "4i", 0.4028, 0, 0.5641], ["Mg", "4i", 0.0765, 0, 0.2518], ["Mg", "4i", 0.1985, 0, 0.5681], ["Mg", "4i", 0.2827, 0, 0.7704], ["Mg", "4i", 0.3191, 0, 0.9945], ["Si", "4i", 0.0333, 0, 0.5829], ["Si", "4i", 0.163, 0, 0.8929], ["Si", "4i", 0.2266, 0, 0.3643], ["Si", "4i", 0.4358, 0, 0.8467]], "relaxed_in": "r²SCAN", "starting_structure": "a guess, made by putting other elements into a known structure and scaling its cell"}, "ground_state": {"method": "r²SCAN", "program": "our DFT code", "energy_above_hull_meV_per_atom": 13, "magnetic_order": "none"}, "run_times": {"this_property": ["Our DFT code, r²SCAN single point with Bader charges (21 atoms, 180 k-points): 22 s on 16 vCPUs (AMD EPYC)."]}}